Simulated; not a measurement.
{"formula": "Fr2IF", "space_group": "P4/nmm", "property": "effective masses", "method": {"name": "r²SCAN+rVV10 without spin–orbit coupling or phonons, as the bare bands' conductivity masses, averaged over each edge's carriers at 300 K", "program": "The DFT code and BoltzTraP2 26.3.1"}, "notes": ["A carrier's mass is the harmonic mean over directions.", "The distance to the next band is the least at one k-point, among the states within 0.1 eV of the edge.", "Spin–orbit coupling on its heavy atoms can change the masses markedly.", "Spin–orbit coupling splits a degenerate valence top, and can make the holes' density-of-states mass lighter.", "The remaining notes are on the crystal's structure and ground state.", "Nearly all the compounds of Fr from which the hull is built are copies of like elements' compounds, so a missing competing phase is likelier than usual.", "The gap of a halide in r²SCAN+rVV10 is typically 25 to 35% too narrow, by our tests.", "With spin–orbit coupling a gap in r²SCAN+rVV10 is usually too narrow, so it needn't be nearer the real one than the gap without."], "caution": "Some of these results are doubtful; see the notes after them.", "values": {"electron_mass_mₑ": 0.34, "electron_masses_by_direction_mₑ": {"in the ab plane": 0.32, "along c": 0.4}, "electron_density_of_states_mass_mₑ": 0.34, "effective_density_of_conduction_states_at_300_K_per_cm3": 5e+18, "conduction_bottom_at": "Γ", "distance_to_the_next_conduction_band_eV": 0.62, "hole_mass_mₑ": 5.3, "hole_masses_by_direction_mₑ": {"in the ab plane": 3.8, "along c": 27}, "hole_density_of_states_mass_mₑ": 11, "effective_density_of_valence_states_at_300_K_per_cm3": 8.7e+20, "valence_top_at": "Γ", "distance_to_the_next_valence_band_eV": 0.0}, "structure": {"origin_choice": 2, "cell": {"a": 5.606, "c": 10.978}, "sites": [["Fr", "2a", 0.75, 0.25, 0], ["Fr", "2c", 0.25, 0.25, 0.3441], ["I", "2c", 0.25, 0.25, 0.7098], ["F", "2c", 0.25, 0.25, 0.0913]], "relaxed_in": "r²SCAN+rVV10", "starting_structure": "a guess, made by putting other elements into another crystal's structure, with its cell estimated from like compounds, by learned potentials and a fit to DFT's volumes"}, "ground_state": {"method": "r²SCAN+rVV10", "program": "dft", "energy_above_hull_meV_per_atom": 20, "magnetic_order": "none"}, "notes_on_the_results": {"notes": ["Two bands meet at the valence top, to within 5 meV.", "With spin–orbit coupling the valence top is at Z, so the holes' masses may differ from these."], "on_the_method": {"known_error": "We have no test on bands as narrow as its holes', whose masses depend strongly on the functional, and whose real carriers often hop as small polarons, while in our tests the electrons' masses of 12 semiconductors were 8% off HSE06's."}}, "run_times": {"this_property": ["r²SCAN+rVV10 single point with band energies, 2 runs (8 atoms, 36 k-points): 27 s (bands at 1 k-point) and 43 s (bands at 26 k-points) on 4 vCPUs (Intel Xeon).", "r²SCAN+rVV10 single point with band energies, 5 runs (8 atoms, 36 k-points): from 21 s (bands at 66 k-points) to 46 s (bands at 320 k-points) on 16 vCPUs (Intel Xeon), summing to 3.0 min.", "BoltzTraP2, band interpolation and Boltzmann transport (8 atoms, 7 bands, 435 irreducible k-points): 10 s on 4 vCPUs (AMD EPYC).", "Together these used 54 vCPU-minutes."]}}